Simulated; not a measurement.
{"formula": "SrInAsO", "space_group": "P6_3mc", "property": "surface energy and band edges", "of": {"face": "(1 0 -1 1)", "terminations": ["O, with Sr at 0.39 Å beneath it as cut", "In, with As at 0.30 Å beneath it as cut"]}, "method": {"name": "r²SCAN on a slab, with HSE06 for the band edges that are marked so", "program": "dft", "known_error": "We haven't tested such a face's values against measurement."}, "notes": ["The surface stress is rough: in our test on one face of a metal, it went from 0.8 to 1.9 N/m with the mesh and the thickness.", "The cut breaks 5.6 Sr–As (3.39 Å), 3.7 In–As (2.62 Å) and 3.7 Sr–O (2.50 Å) bonds per nm², for the two new faces together.", "The slab's two sides differ, so its energy and stress are their means, and any pair of numbers is in the order of the terminations.", "The slab is bare and stoichiometric. A learned potential (PET-OMat) chose its cut and starting positions, from which r²SCAN relaxed it, with its middle held. A reconstruction may have been missed.", "The remaining notes are on the crystal's structure and ground state.", "The gap of an oxide of Zn, Cd, In or tetravalent Sn in r²SCAN is often half the real one."], "caution": "Some of these results are doubtful; see the notes after them.", "values": {"mean_surface_energy_J_per_m2": 0.84, "ionisation_energy_eV": null, "electron_affinity_eV": null, "mean_tensile_surface_stress_averaged_over_directions_N_per_m": -0.3, "outer_atoms_move_out_from_slab_middle_A": [{"O": -0.53}, {"In": -0.56}]}, "structure": {"cell": {"a": 4.184, "c": 12.24}, "sites": [["Sr", "2b", "1/3", "2/3", 0], ["In", "2a", 0, 0, 0.224], ["As", "2b", "1/3", "2/3", 0.3059], ["O", "2a", 0, 0, 0.0539]], "relaxed_in": "r²SCAN", "starting_structure": "a guess, made by putting other elements into another crystal's structure, and relaxing or resizing it with learned potentials", "slab": {"atoms": 40, "thickness_A": 17.4, "surface_cell": {"a": 4.18, "b": 12.94, "gamma": 80.7}}}, "ground_state": {"method": "r²SCAN", "program": "dft", "energy_above_hull_meV_per_atom": 1, "magnetic_order": "none"}, "notes_on_the_results": {"notes": ["Once relaxed, the slab seems to have an electric field inside, which tilts its levels from one face to the other. So its levels are unreliable, and aren't given as values.", "The slab has no gap, because its faces have states of their own or charge passes between them. Moments or a larger reconstruction could open a gap and lower the energy."]}, "run_times": {"this_property": ["The learned potential PET-OMat, first guess at the structure, which DFT may not use (8 atoms): 8 s on 4 vCPUs (AMD EPYC).", "The learned potential PET-OMat, screening and relaxations of candidate slabs, 4 runs (at most 128 atoms): from 17 s (1 face) to 4.9 min (13 faces) on 16 vCPUs, summing to 6.9 min.", "r²SCAN relaxation in a fixed cell, 7 runs (cell with vacuum): from 27 s (40 atoms, 6 k-points, 5 steps) to 2.2 min (40 atoms, 27 k-points, 6 steps) on 16 vCPUs (Intel Xeon), summing to 7.7 min.", "r²SCAN single point, 14 runs: from 9 s (8 atoms, 50 k-points) to 4.9 min (8 atoms, 1,235 k-points) on 4 vCPUs (Intel Xeon), summing to 15 min.", "r²SCAN single point, 10 runs: from 26 s (40 atoms, 10 k-points, cell with vacuum) to 14 min (80 atoms, 35 k-points, cell with vacuum) on 16 vCPUs, summing to 26 min.", "r²SCAN single point with band energies, 2 runs (cell with vacuum): 82 s (40 atoms, 10 k-points, bands at 21 k-points) and 99 s (64 atoms, 6 k-points, bands at 14 k-points) on 16 vCPUs (Intel Xeon).", "r²SCAN single point with band energies, 2 runs (8 atoms, bands at 1 k-point): 9 s (50 k-points) and 12 s (147 k-points) on 4 vCPUs (Intel Xeon).", "HSE06 single point, 4 runs: from 20 s (8 atoms, 147 k-points) to 96 s (24 atoms, 10 k-points, cell with vacuum) on 16 vCPUs (Intel Xeon), summing to 3.2 min.", "Together these used 14 vCPU-hours.", "These runs were for 5 cuts of its faces together."]}}